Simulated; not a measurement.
{"reaction": "Co(tmeda)Cl2 + Al(CH3)3 → Co(tmeda)(CH3)Cl + Al(CH3)2Cl", "what": "Exchange of ligands in the gas: Cl on Co changes places with CH3 on the Al of Al(CH3)3.", "abbreviations": {"tmeda": "tetramethylethylenediamine, C6H16N2"}, "about": "One reaction of two uncharged molecules in the gas. The first is a precursor for atomic layer or chemical vapour deposition, a fragment of one or the product of its earlier exchanges, and the other a co-reactant, etchant, by-product or radical that it may meet. Such reactions run where doses overlap, and are only analogues of those on a surface. The reaction was listed by rule, so the same pair may react faster in another way, and its molecules may never have been made. Each is taken as a monomer, though some, such as BH3 and many of Al's, dimerise. Formulas show which atoms are joined, and no multiple bonds.", "method": {"program": "PySCF 2.15.1, in Gaussian basis sets with density fitting. Elements beyond Kr have scalar-relativistic core potentials, and lighter ones no relativity.", "search": "The learned potential OrbMol-v2 searched each molecule's shapes, conformers and spins. It sought the path from random guesses with the bonds half made, and by drawing the free molecules together, and followed each saddle down on both sides. Isomers of one complex are taken to interconvert freely.", "structures": "The lowest few forms of each molecule and the lowest path's saddles were relaxed in ωB97X-D3(BJ), in def2-TZVP with def2-SVP on C and H. So were that path's intermediates, and the reactants' complex and the deepest one where the potential binds them by over 34 kJ/mol, in one whole spin. That functional also gave the harmonic vibrations (by finite differences), the dipoles, the Mayer bond orders and the Hirshfeld charges, whose free atoms are spherical, spin-restricted Hartree–Fock ones.", "energies": "Single points on those structures in def2-TZVPD, with no counterpoise correction. ωB97M-V is the main method, and each molecule has the spin that is lowest in it. Open shells are unrestricted, and so is a singlet saddle, pair's complex or molecule with a partly filled d shell, where ωB97X-D3(BJ) finds that lower. Those states were tested for stability only in that functional, from which the others start. The d⁰ molecules of Cr, Ru and Os were tested too, unless a doubt says otherwise, but are taken as open shells only where all four functionals prefer that by 8 kJ/mol or more, since exact exchange favours it. Other singlet molecules are restricted and untested. r²SCAN has no exact exchange, and usually puts barriers too low. Spin–orbit coupling is left out, but for the levels of free O, OH and halogen atoms, which are from separate first-order PBE0 runs in our DFT code.", "thermal_terms": "Ideal gases at 1 bar, of rigid rotors with unscaled harmonic vibrations, each in one conformer. The entropy of modes under about 100 cm⁻¹ is damped by Grimme's formula. All the methods share these terms.", "rates": "Transition-state theory from the free reactants over each saddle, with Eckart's tunnelling. That is in series with their meeting, as hard spheres 5 Å across, and with the products' parting, by detailed balance with such a meeting (or for a single product, with its falling apart at kT/h). They're forward rates, in the limit of high pressure, with any complex in a steady state. An error of 10 kJ/mol changes one eightfold at 300 °C. The shared entropies' error can be tenfold too, and isn't in the spread."}, "known_errors": ["Against measurements on small molecules, ωB97M-V missed three of our five marks. Its reaction enthalpies are off by 7 kJ/mol on average (8%) in 27 cases with no transition metal, which passed, and by 20 (24%) in 14 with one, which missed. Its 16 rates of abstraction are off threefold on average, which passed. Its 12 other rates are off twentyfold, and their changes between like cases by 106%, which missed. The worst are its only two of transition metals: Ti(NMe2)4 with NH3 is ten million times too slow, for no known reason, and Fe(CO)4 with H2, which changes spin, 20,000 times too fast. Its 20 activation energies are off by 7 kJ/mol (42%), which missed. In that order CCSD(T), which lacks that Ti case, is off by 6%, 16%, elevenfold, eightfold and 21%. Four more cases have no calculated rate. Nearly all the rates are of silanes and germanes, and none is of Mo, W, Ru, Rh or Ir, nor of an exchange between centres, a silylation, an addition to an oxo or a transfer of O.", "In 47 random cases with a rate, most of them small, a separate search from other random starts gave one over ten times higher in 1 (2%), by 300,000 times, and over ten times lower in 2.", "DFT refines only the potential's lowest saddle for a stage, unless that fails. "], "molecules": {"Co(tmeda)Cl2": {"spin": "quartet", "reacting_bonds": ["Co–Cl 2.21 Å, order 0.85"], "charges_e": ["Co +0.26"], "dipole_D": 8.75, "symmetry_number": 2}, "Al(CH3)3": {"spin": "singlet", "reacting_bonds": ["Al–C 1.96 Å, order 1.05"], "dipole_D": 0.01, "symmetry_number": 6}, "Co(tmeda)(CH3)Cl": {"spin": "quartet", "reacting_bonds": ["Co–C 2.00 Å, order 0.98"], "charges_e": ["Co +0.24"], "dipole_D": 7.97, "symmetry_number": 1}, "Al(CH3)2Cl": {"spin": "singlet", "reacting_bonds": ["Al–Cl 2.11 Å, order 1.14"], "charges_e": ["Al +0.58"], "dipole_D": 2.18, "symmetry_number": 2}}, "reaction_enthalpy_at_298_K_kJ_mol": {"ωB97M-V": 29.8, "PW6B95-D3(BJ)": 31.6, "PBE0-D3(BJ)": 31.0, "r²SCAN-D4": 24.4, "range": "7.2 kJ/mol, 25% of their mean size", "signs": "agree"}, "of_which_zero_point_kJ_mol": -0.6, "reaction_entropy_at_298_K_J_mol_K": 13.7, "ωB97M-V_reaction_free_energy_at_1_bar_kJ_mol": {"100 °C": 24.3, "200 °C": 22.4, "300 °C": 20.4, "400 °C": 18.3}, "paths": [{"whole_spin": "quartet", "tries": 280, "path": "The lowest that one search found. A lower one may exist.", "another_search": "Those tries were in two searches, of which the other gave a path that DFT didn't confirm whole.", "stages": [{"no_barrier": "On the potential the free products can fall together into the reactants' complex with no barrier. ωB97X-D3(BJ) single points at 20 places on that approach, from +5 to -102 kJ/mol over those molecules in their lowest spins, show none over 4 kJ/mol, though one between two of them wouldn't show, and that functional and basis tend to bind more than ωB97M-V does."}], "lowest_complexes_found": [{"what": "the products' complex", "enthalpy_over_the_free_reactants_at_298_K_kJ_mol": {"ωB97M-V": -85.1, "PW6B95-D3(BJ)": -84.7, "PBE0-D3(BJ)": -81.8, "r²SCAN-D4": -87.3, "range": "5.5 kJ/mol, 6% of their mean size", "signs": "agree"}, "entropy_at_298_K_J_mol_K": -179.4, "parting": ["Co–Cl 2.98 Å, order 0.15", "Al–C 4.14 Å, order 0.00"], "forming": ["Co–C 1.99 Å, order 1.03", "Al–Cl 2.20 Å, order 0.82"], "other_bonds_between_the_two": ["Cl–Al 2.31 Å, order 0.58"], "charge_on_the_first_reactants_atoms_e": 0.31, "spin_on_them": 2.86}, {"what": "the reactants' complex", "enthalpy_over_the_free_reactants_at_298_K_kJ_mol": {"ωB97M-V": -73.4, "PW6B95-D3(BJ)": -74.7, "PBE0-D3(BJ)": -73.5, "r²SCAN-D4": -72.7, "range": "2.0 kJ/mol, 3% of their mean size", "signs": "agree"}, "entropy_at_298_K_J_mol_K": -179.7, "parting": ["Co–Cl 2.27 Å, order 0.67", "Al–C 1.99 Å, order 0.97"], "forming": ["Co–C 3.44 Å, order 0.04", "Al–Cl 2.42 Å, order 0.43"], "charge_on_the_first_reactants_atoms_e": 0.33, "spin_on_them": 2.98}]}], "rates": {"no_saddle": "The methods enter only by the reaction's free energy, so their agreement says nothing of the rate's error.", "°C": [100, 200, 300, 400], "log10_rate_constant_cm3_per_molecule_and_s": {"ωB97M-V": [-13.0, -12.0, -11.3, -10.9], "PW6B95-D3(BJ)": [-13.2, -12.2, -11.5, -11.0], "PBE0-D3(BJ)": [-13.1, -12.1, -11.4, -11.0], "r²SCAN-D4": [-12.2, -11.4, -10.9, -10.5], "range": [1.0, 0.8, 0.6, 0.5]}, "ωB97M-V_log10_chance_per_collision": [-3.4, -2.5, -1.9, -1.5], "ωB97M-V_limited_at_300_°C_by": "the products' parting, so this is only a ceiling, and the need to line up can make the real rate far lower"}, "run_times": ["search over shapes, conformers and spins, with the learned potential OrbMol-v2, 2 runs (27 to 30 atoms): 89 to 139 s each on 16 vCPUs (AMD EPYC).", "ωB97X-D3(BJ) relaxations and vibrations, and single points in four functionals, in PySCF, 2 runs (27 to 30 atoms): 7,681 to 9,839 s each on 16 vCPUs (AMD EPYC).", "search over shapes, conformers and spins, with the learned potential OrbMol-v2, 2 runs (10 to 13 atoms): 26 to 28 s each on 4 vCPUs (AMD EPYC).", "ωB97X-D3(BJ) relaxations and vibrations, and single points in four functionals, in PySCF, 2 runs (10 to 13 atoms): 141 to 320 s each on 4 vCPUs (AMD EPYC).", "search for a reaction's path, with the learned potential OrbMol-v2, 2 runs (40 atoms): 2,627 to 4,150 s each on 16 vCPUs (AMD EPYC).", "a saddle search in PySCF, with no result as it passed its time limit: 60,004 s on 32 vCPUs (AMD EPYC).", "ωB97X-D3(BJ) saddle search and vibrations, and single points in four functionals, in PySCF (40 atoms): 35,143 s on 60 vCPUs (Intel Xeon).", "ωB97X-D3(BJ) relaxation of a complex, its vibrations, and single points in four functionals, in PySCF, 4 runs (40 atoms): 12,232 to 13,905 s each on 32 vCPUs (AMD EPYC).", "ωB97X-D3(BJ) single points along a path, in PySCF (40 atoms): 9,978 s on 32 vCPUs (AMD EPYC)."]}